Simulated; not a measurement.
{"formula": "BaNiAl9", "space_group": "P6_3/mmc", "property": "Bader charges", "method": {"name": "r²SCAN, with Bader's analysis of the density", "program": "our DFT code", "known_error": "In our tests on over 100 crystals, our DFT code's and VASP's mean charges of an element differed by 0.01 e in the median, and by about 0.3 e at most, in perchlorates, where our DFT code's match a calculation with all the electrons."}, "notes": ["Sites are numbered by element in the order of the structure's list, and are given only where an element's atoms differ by 0.05 e or more.", "A Bader charge is not an oxidation state: in a salt it's usually smaller, and in an alloy it also counts how the atoms share the space.", "Our own script averages the atoms' charges, and gives any maximum of the density on a bond between two like atoms of a non-metal or metalloid to those atoms.", "Electrons between the atoms, as in an electride, count as an atom's unless the density has a maximum there."], "structure": {"cell": {"a": 7.616, "c": 8.088}, "sites": [["Ba", "2b", 0, 0, 0.25], ["Ni", "2c", "1/3", "2/3", 0.25], ["Al", "6h", 0.5206, 0.0412, 0.25], ["Al", "12k", 0.2123, 0.4246, 0.0125]], "relaxed_in": "r²SCAN", "starting_structure": "a guess, made by putting other elements into another crystal's structure, and relaxing or resizing it with learned potentials"}, "values": {"mean_charges_e": {"Ba": 1.09, "Ni": -4.15, "Al": 0.34}, "charges_of_unlike_sites_e": {"Al1": 0.4, "Al2": 0.31}, "mean_basin_volumes_Å3": {"Ba": 25.7, "Ni": 30.2, "Al": 16.4}}, "ground_state": {"method": "r²SCAN", "program": "our DFT code", "energy_above_hull_meV_per_atom": 16, "magnetic_order": "none"}, "run_times": {"this_property": ["Our DFT code, r²SCAN single point with Bader charges (22 atoms, 294 k-points): 19 s on 16 vCPUs (AMD EPYC)."]}}